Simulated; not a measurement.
{"formula": "Sr5In5Sn", "space_group": "P-6m2", "property": "orbital make-up of the electronic states", "method": {"name": "r²SCAN, with Löwdin's projections of the states", "program": "our DFT code", "known_error": "In our tests on 61 crystals, our DFT code and VASP agreed within 0.05 eV on a centre and 1 point on a share nine times in ten, but another choice of orbitals often changes a share by 10 to 60% of itself, and typically moves a centre by 0.1 eV, or by 0.3 for an early metal's d and 0.7 for a metal's p."}, "notes": ["Our DFT code projects the states on free atoms' orbitals, made orthogonal by Löwdin's method, and our own script averages over energy, so counts and shares are approximate.", "A shell's centre is the mean energy of the middle 80% of its filled states, over all its element's atoms, and its marks are the means around their 10% and 90% points. Its count includes its share of the bonds, so a formally empty shell has one too.", "Energies are from the Fermi level, and states are counted down to −17 eV. A shell may have gaps between its marks, so its centre is a mean and needn't be a level. Weight in a distant band can pull a mark far out, and the centre too.", "Densities of states are of both spins, and are converged to about 5%, except beside narrow peaks and in dips. Those at the Fermi level are averaged over about 0.1 eV, so beside a steep edge they take in its tail.", "The rest of the states lies in shells that aren't named, such as most elements' outer s, or in no orbital, as between the atoms. Most metals' empty p shells aren't projected on, so their neighbours' counts and shares take in part of that weight.", "The empty d shell of Sr is projected on for the shares, and not for the counts.", "The d shell of Sr is wide enough to take in part of the neighbours' states, so its weight at the Fermi level can be too high.", "These states are calculated without spin–orbit coupling, which would split In 5p and Sn 5p."], "values": {"filled_shells": {"In 5s": {"electrons_per_atom": 1.2, "centre_eV": -5.38, "lower_mark_eV": -8.5, "upper_mark_eV": -2.2}, "In 5p": {"electrons_per_atom": 2.6, "centre_eV": -2.3, "lower_mark_eV": -6.5, "upper_mark_eV": -0.5}, "Sn 5s": {"electrons_per_atom": 1.7, "centre_eV": -6.63, "lower_mark_eV": -6.8, "upper_mark_eV": -5.4}, "Sn 5p": {"electrons_per_atom": 4.1, "centre_eV": -1.18, "lower_mark_eV": -2.0, "upper_mark_eV": -0.4}}, "states_at_the_fermi_level_per_eV_per_atom": 0.44, "mean_states_per_eV_per_atom_in_ranges_from_the_fermi_level": {"−1.5 to 0 eV": 0.64, "−0.3 to 0 eV": 0.43, "0 to 0.3 eV": 0.3, "0 to 1.5 eV": 0.48}, "shares_at_the_fermi_level_percent": {"In 5p": 40, "Sr 4d": 37, "Sn 5p": 12, "In 5s": 3, "the rest": 7}, "states_at_the_fermi_level_per_eV_per_atom_of_its_element": {"Sr 4d": 0.36, "In 5s": 0.03, "In 5p": 0.38, "Sn 5s": 0.018, "Sn 5p": 0.59}}, "structure": {"cell": {"a": 6.077, "c": 11.267}, "sites": [["Sr", "1a", 0, 0, 0], ["Sr", "2h", "1/3", "2/3", 0.3213], ["Sr", "2i", "2/3", "1/3", 0.1889], ["In", "2g", 0, 0, 0.2883], ["In", "3k", 0.8276, 0.1724, 0.5], ["Sn", "1c", "1/3", "2/3", 0]], "relaxed_in": "r²SCAN", "starting_structure": "a guess, made by putting other elements into a structure that a learned potential had relaxed, and scaling its cell"}, "ground_state": {"method": "r²SCAN", "program": "our DFT code", "energy_above_hull_meV_per_atom": 87, "magnetic_order": "none"}, "notes_on_the_results": {"notes": ["Within 1.5 eV of the Fermi level the density of states, per eV and atom and averaged over about 0.1 eV, is highest (0.86) at −1.40 eV. It stays above half of that from −1.58 to −0.33 eV, which reaches beyond those 1.5 eV. Within 1.5 eV of the Fermi level it is lowest (0.13) at +0.35 eV."]}, "run_times": {"this_property": ["Our DFT code, r²SCAN single point with density of states, 2 runs (11 atoms, 196 k-points, 1,014-point k-mesh for the density of states): 33 to 37 s each on 16 vCPUs (AMD EPYC).", "Of these, the runs added for the analysis of the shells (methods run: r²SCAN) used 9.9 vCPU-minutes.", "Of these, the runs added for the analysis of the Fermi level (methods run: r²SCAN) used 8.8 vCPU-minutes.", "A calculation may also rest on runs that weren't added for it."]}}